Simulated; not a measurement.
{"formula": "K6Be8O11", "space_group": "P-1", "property": "effective masses", "method": {"name": "r²SCAN without spin–orbit coupling or phonons, as the bare bands' conductivity masses, averaged over each edge's carriers at 300 K", "program": "The DFT code and BoltzTraP2 26.3.1", "known_error": "We have no test on bands as narrow as its holes', whose masses depend strongly on the functional, and whose real carriers often hop as small polarons, while in our tests the electrons' masses of 12 semiconductors were 8% off HSE06's."}, "notes": ["A carrier's mass is the harmonic mean over directions.", "The distance to the next band is the least at one k-point, among the states within 0.1 eV of the edge.", "Values are capped at 50 mₑ. A heavier mass is only rough, and the interpolation's noise can make it far too light.", "Coordinates of k are in the reciprocal axes of the conventional cell.", "The remaining notes are on the crystal's structure and ground state.", "The gap in r²SCAN is typically 20 to 30% too narrow, by our tests."], "values": {"electron_mass_mₑ": 0.57, "electron_masses_by_direction_mₑ": {"at 28° from [110]": 0.49, "at 16° from [011]": 0.61, "at 14° from [1−11]": 0.63}, "electron_density_of_states_mass_mₑ": 0.56, "effective_density_of_conduction_states_at_300_K_per_cm3": 1.1e+19, "conduction_bottom_at": "Γ", "distance_to_the_next_conduction_band_eV": 1.51, "hole_mass_mₑ": 14, "hole_masses_by_direction_mₑ": {"at 11° from [1−11]": 7.5, "at 11° from [111]": 16, "at 22° from [10−1]": "over 50"}, "hole_density_of_states_mass_mₑ": 12, "effective_density_of_valence_states_at_300_K_per_cm3": 1.1e+21, "valence_top_at": "zone-boundary point k = (0.5, 0, −0.5)", "distance_to_the_next_valence_band_eV": 0.01}, "structure": {"cell": {"a": 5.843, "b": 6.589, "c": 8.762, "alpha": 101.15, "beta": 99.28, "gamma": 103.47}, "sites": [["K", "2i", 0.0373, 0.2564, 0.559], ["K", "2i", 0.2172, 0.386, 0.9878], ["K", "2i", 0.2496, 0.7979, 0.8076], ["Be", "2i", 0.1882, 0.9959, 0.1456], ["Be", "2i", 0.4464, 0.4389, 0.3688], ["Be", "2i", 0.4722, 0.7578, 0.2577], ["Be", "2i", 0.4787, 0.1409, 0.4494], ["O", "1a", 0, 0, 0], ["O", "2i", 0.2786, 0.1768, 0.3038], ["O", "2i", 0.2844, 0.7952, 0.1281], ["O", "2i", 0.3505, 0.6097, 0.4915], ["O", "2i", 0.3848, 0.0467, 0.5995], ["O", "2i", 0.4511, 0.4541, 0.7631]], "relaxed_in": "r²SCAN", "starting_structure": "a guess, made by putting other elements into another crystal's structure, and relaxing or resizing it with learned potentials"}, "ground_state": {"method": "r²SCAN", "program": "dft", "energy_above_hull_meV_per_atom": 1, "magnetic_order": "none"}, "notes_on_the_results": {"notes": ["Holes, whose edge lies at the zone-boundary point k = (0.5, 0, −0.5): 7.49 mₑ at 11° from [1−11], 15.5 at 11° from [111] and 51 at 22° from [10−1], with a harmonic mean of 13.8. Their density-of-states mass, with all bands and valleys, is 12.5 mₑ. At the edge's own wavevector, the next band lies 0.19 eV lower. Among the states within 0.1 eV of the edge, that vertical distance falls to about 0.01 eV."]}, "run_times": {"this_property": ["r²SCAN single point with band energies, 5 runs (25 atoms, 30 k-points): from 10 s (bands at 98 k-points) to 31 s (bands at 305 k-points) on 16 vCPUs, summing to 92 s.", "BoltzTraP2, band interpolation and Boltzmann transport (25 atoms, 6 bands, 591 irreducible k-points): 10 s on 4 vCPUs (Intel Xeon).", "Together these used 25 vCPU-minutes."]}}